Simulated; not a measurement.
{"formula": "Y6RuIr5", "space_group": "Immm", "property": "plasma frequency and Fermi velocity", "method": {"name": "r²SCAN", "program": "The DFT code and BoltzTraP2 26.3.1", "known_error": "In our tests on 28 metals, its plasma frequencies missed the measured ones by 13% in the median and were mostly too high, most of all in the magnets Fe and FeSn, at 1.7 and 2.6 times the measured."}, "notes": ["BoltzTraP2 interpolated the bands from 2800 irreducible k-points. The sums over the Fermi surface are at 300 K, without spin–orbit coupling. The plasma frequency is Drude's, unscreened. All electrons are taken to have one mean free path λ, which isn't calculated. Correlations that make electrons heavier are left out."], "values": {"plasma_frequency_eV": 4.6, "rms_fermi_velocity_1e5_m_per_s": 7.64, "resistivity_times_mean_free_path_1e-16_ohm_m2": 19.3, "lowest_plasma_frequency_eV": 4.29, "highest_plasma_frequency_eV": 4.76, "resistivity_times_mean_free_path_along_best_axis_1e-16_ohm_m2": 18.8, "resistivity_times_mean_free_path_along_worst_axis_1e-16_ohm_m2": 19.7}, "structure": {"cell": {"a": 4.817, "b": 6.841, "c": 14.45}, "sites": [["Y", "4g", 0, 0.2497, 0], ["Y", "8l", 0, 0.2502, 0.3337], ["Ru", "2b", 0, 0.5, 0.5], ["Ir", "2c", 0.5, 0.5, 0], ["Ir", "4i", 0, 0, 0.1656], ["Ir", "4j", 0.5, 0, 0.3326]], "relaxed_in": "r²SCAN", "starting_structure": "a guess, made by putting other elements into another crystal's structure, and relaxing or resizing it with learned potentials"}, "ground_state": {"method": "r²SCAN", "program": "dft", "energy_above_hull_meV_per_atom": 10, "magnetic_order": "none"}, "notes_on_the_results": {"notes": ["The plasma frequency is 4.76 eV along c, 4.74 along a and 4.29 along b, with a root mean square of 4.60. On their own k-mesh, these sums have 0.28 states per eV and atom at the Fermi level.", "The resistivity times λ is 18.8 × 10⁻¹⁶ Ω m² along b, 19.5 along a and 19.7 along c, with a harmonic mean of 19.3."]}, "run_times": {"this_property": ["r²SCAN single point with band energies, 15 runs (12 atoms, 192 k-points): from 10 s (bands at 65 k-points) to 31 s (bands at 320 k-points) on 16 vCPUs (AMD EPYC), summing to 5.8 min.", "BoltzTraP2, band interpolation and Boltzmann transport, 5 runs (12 atoms, 8 bands): from 10 s (159 irreducible k-points) to 57 s (2,800 irreducible k-points) on 4 vCPUs (AMD EPYC), summing to 1.7 min.", "Together these used 99 vCPU-minutes."]}}